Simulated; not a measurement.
{"formula": "K2GaF5", "space_group": "C2/m", "property": "effective masses", "method": {"name": "r²SCAN without spin–orbit coupling or phonons, as the bare bands' conductivity masses, averaged over each edge's carriers at 300 K", "program": "The DFT code and BoltzTraP2 26.3.1", "known_error": "We have no test on bands as narrow as its holes', whose masses depend strongly on the functional, and whose real carriers often hop as small polarons, while in our tests the electrons' masses of 12 semiconductors were 8% off HSE06's."}, "notes": ["A carrier's mass is the harmonic mean over directions.", "The distance to the next band is the least at one k-point, among the states within 0.1 eV of the edge.", "Values are capped at 50 mₑ. A heavier mass is only rough, and the interpolation's noise can make it far too light.", "Coordinates of k are in the reciprocal axes of the conventional cell.", "The remaining notes are on the crystal's structure and ground state.", "The gap of a halide in r²SCAN is typically 25 to 35% too narrow, by our tests."], "structure": {"cell": {"a": 12.96, "b": 5.643, "c": 7.202, "beta": 118.12}, "sites": [["K", "4i", 0.0264, 0, 0.7518], ["K", "4i", 0.333, 0, 0.7254], ["Ga", "4i", 0.3116, 0, 0.2189], ["F", "4e", 0.25, 0.25, 0], ["F", "4i", 0.1603, 0, 0.1943], ["F", "4i", 0.4409, 0, 0.1708], ["F", "8j", 0.1371, 0.2601, 0.5809]], "relaxed_in": "r²SCAN", "starting_structure": "a guess, made by putting other elements into another crystal's structure, and relaxing or resizing it with learned potentials"}, "values": {"electron_mass_mₑ": 0.6, "electron_masses_by_direction_mₑ": {"along b": 0.54, "at 20° from a": 0.62, "at 20° from the normal to the ab plane": 0.65}, "electron_density_of_states_mass_mₑ": 0.6, "effective_density_of_conduction_states_at_300_K_per_cm3": 1.2e+19, "conduction_bottom_at": "Γ", "distance_to_the_next_conduction_band_eV": 2.82, "hole_mass_mₑ": 8.4, "hole_masses_by_direction_mₑ": {"along b": 3.1, "at 12° from the normal to the ab plane": 42, "at 12° from a": "over 50"}, "hole_density_of_states_mass_mₑ": 12, "effective_density_of_valence_states_at_300_K_per_cm3": 1e+21, "valence_top_at": "zone-boundary point k = (1, 0, 0)", "distance_to_the_next_valence_band_eV": 0.0}, "ground_state": {"method": "r²SCAN", "program": "dft", "energy_above_hull_meV_per_atom": 0, "magnetic_order": "none"}, "notes_on_the_results": {"notes": ["Holes, whose edge lies at the zone-boundary point k = (1, 0, 0): 3.12 mₑ along b, 42.4 at 12° from the normal to the ab plane and 83 at 12° from a, with a harmonic mean of 8.42. Their density-of-states mass, with all bands and valleys, is 11.8 mₑ. At the edge's own wavevector, the next band lies 0.11 eV lower. Among the states within 0.1 eV of the edge, that vertical distance falls to zero."]}, "run_times": {"this_property": ["r²SCAN single point with band energies, 5 runs (16 atoms, 48 k-points): from 6 s (bands at 69 k-points) to 15 s (bands at 320 k-points) on 16 vCPUs, summing to 54 s.", "BoltzTraP2, band interpolation and Boltzmann transport (16 atoms, 10 bands, 553 irreducible k-points): 7 s on 4 vCPUs (AMD EPYC).", "Together these used 15 vCPU-minutes."]}}